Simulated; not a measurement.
{"material": "I4/mmm TiH₂(101) on R-3m RbDyS₂(0001)", "family": "metals on semiconductors and insulators", "design": {"substrate": "RbDyS2", "film": "TiH2", "fit": 1}, "method": "One abrupt interface between two stoichiometric slabs in vacuum, at 0 K, with the film strained to the substrate. Indices are on the axes of each space group's standard setting. Each crystal was relaxed beforehand in r²SCAN+rVV10 in VASP. The learned potential PET-MAD ranked its faces and endings, and with D3 chose the arrangement, and but for magnetic metals and some other magnets set the film's thinning and inner displacements and each slab's far face, which DFT holds as they are. r²SCAN+rVV10 in our DFT code (PAW, 480 eV, dipole correction) relaxed up to 6 Å on each side of the interface, and the same atoms of each slab alone, for up to three pairs of endings. The values are those of the pair with the highest work of separation less the cost of its two cuts, which is the potential's less what the bare slabs gain in DFT. Band edges are those of the unstrained bulk crystals in HSE06, plus any spin–orbit shift from r²SCAN in VASP, lined up by the atoms' potentials in each slab's middle, and followed to the interface along any field there.", "check_against_measurements": {"summary": "The barriers were compared with published measurements on 249 pairs, whatever face was measured and with a pair's two barriers related by its measured gap, and were 0.45 eV off for electrons and 0.53 for holes (root mean square), with the largest misses on wide gaps. Their differences between two substrates under one metal beat predicting none, though for electrons only narrowly without the gaps of over 5 eV, but those between two metals on one substrate didn't: they were 0.44 eV off against 0.38, though 70% of those measured at 0.2 eV or more had the right sign. The works were compared with those of 62 pairs, mostly from liquid drops on ceramics or glass and then raised by 28% (the median by which the solid metals' calculated surface energies exceed their liquids' measured surface tensions), and were 0.76 J/m² too high on average, most of all on nitrides, SiC and diamond, and their differences were worse than predicting none (1.04 against 0.54 J/m²). The dipole is unchecked. Where two metals' barriers were calculated to differ by 0.65 eV or more, the measured difference was typically a third of that, so a ranking of metals is the calculation's, and may not hold in real contacts. The 25 electron barriers that were calculated at 0.6 eV or less, with 1.5 eV or more for holes, were 0.5 eV too low on average. About a fifth of the library was added after this comparison: most of its magnets, ordered alloys and semimetals, every crystal of over 24 atoms, and those with Pr, Nd or a noble gas. Eleven electron barriers with those metals, seven of them Cr's, were then 0.77 eV off, or 0.43 without Cr on BN, which was 2.2 eV too low. Three more were stopped unfinished.", "properties": {"electron barrier": {"bar": "missed, with an error in a change of substrate of 0.63 eV, against a bar of 0.40 and 1.31 for predicting no change", "least_change_taken_as_resolved": "0.65 eV"}, "hole barrier": {"bar": "missed, with an error in a change of substrate of 0.80 eV, against a bar of 0.40 and 1.71 for predicting no change", "least_change_taken_as_resolved": "0.8 eV"}}, "failed": {"a barrier's change between two metals on one substrate": "an error of 0.44 eV, against a bar of 0.40 and 0.38 for predicting no change", "work of separation": "an error in a change of 1.04 J/m², against a bar of 0.45 and 0.54 for predicting no change"}}, "known_limit": "Against measurements of liquid metals on crystals with a gap, this method's works of separation did worse than predicting no change. They are those of ideal, clean faces, and can be many times the measured ones, above all on diamond, SiC and nitrides. Where our DFT code holds a lanthanide's 4f shell in the core, it uses pslibrary's PAW files with an added f projector. That projector was set by agreement with VASP, so a repeat in VASP isn't wholly independent.", "warnings": ["The 4f electrons of Dy are held in the core, as for a trivalent atom, by pslibrary's PAW files with an added f projector that was set by agreement with VASP.", "Nothing tests how far the two crystals would react in time, or whether this interface could be grown. Other faces, endings or oxygen contents can give very different values."], "caution": "Some of these results are doubtful; see the notes after them.", "substrate": {"formula": "RbDyS2", "space_group": "R-3m", "lattice_lengths_A": [4.041, 4.041, 22.827], "face": "(0001)", "cells_in_the_ending": 2, "outer_planes_before_relaxing": "Rb, S₂ at 2.3 Å", "on_the_relaxed_bare_face": "each element's outermost atom lies at a depth of 0.0 Å for Rb, 2.0 Å for S and 3.5 Å for Dy", "hse06_gap_eV": 3.14, "r2scan_rvv10_gap_without_spin_orbit_coupling_eV": 2.6, "spin_orbit_coupling_included": true, "bare_ionisation_energy_eV": 2.13, "bare_electron_affinity_eV": -1.01}, "film": {"formula": "TiH2", "space_group": "I4/mmm", "lattice_lengths_A": [3.194, 3.194, 4.168], "face": "(101)", "cells_in_the_ending": 1, "outer_planes_before_relaxing": "H, Ti at 0.6 Å, H at 1.3 Å, H at 2.5 Å", "on_the_relaxed_bare_face": "each element's outermost atom lies at a depth of 0.0 Å for H and 0.9 Å for Ti", "note": "The lattice lengths are the unstrained crystal's, and the bare levels the strained film's.", "bare_work_function_eV": 4.26}, "fit": "7 cells of TiH₂(101) on 4 of RbDyS₂(0001), with [31-3] along [1-210], in 56.6 Å² and 132 atoms; the film is strained by +0.8% and −4.3% in the plane and +1.9% along its normal", "values": {"electron_barrier_eV": 2.85, "hole_barrier_eV": 0.29, "work_of_separation_J_per_m2": 0.28, "shortest_distance_across_A": 3.18, "interface_dipole_eV": 2.41}, "standard_errors": {"electron_barrier_eV": 0.2, "hole_barrier_eV": 0.2, "interface_dipole_eV": 0.2}, "definitions": {"electron_barrier_eV": "The substrate's conduction edge less the Fermi level.", "hole_barrier_eV": "The Fermi level less the substrate's valence edge.", "work_of_separation_J_per_m2": "The energy to part the interface into two relaxed slabs, with the film still strained.", "shortest_distance_across_A": "The shortest distance between an atom of the substrate and one of the film.", "interface_dipole_eV": "How far joining raises the film's levels against the substrate's, from where a common vacuum level puts them.", "standard_errors": "Rough allowances for tied endings, a field in a slab, charge in r²SCAN's bands or a semimetal's gap on the k-mesh. They aren't statistical, and leave out the method's own error."}, "search": ["the learned potential PET-MAD, with D3's dispersion, relaxed 48 placings, and has a work of separation of 0.32 J/m² for this one", "RbDyS₂(0001) is made neutral by a partly filled outer plane, and ends, before relaxing and in 2 cells of its face, in Rb, S₂ at 2.3 Å", "TiH₂ ends, before relaxing and in one cell of its face, in H, Ti at 0.6 Å, H at 1.3 Å, H at 2.5 Å", "the potential has no spin, and was given Y in place of Dy"], "other_endings": [], "bonding": "shortest distance across 3.18 Å (H–Rb, the film's atom first); contacts within 1.17 times their covalent radii and 0.7 Å of both atoms' shortest: Ti–Rb 3.5 per nm² at 3.80–3.83 Å", "structure": {"cell_A": [[-8.083, 0.0, 0.0], [4.041, -7.0, 0.0], [0.0, 0.0, 48.0]], "symbols": "Rb S S Dy Dy S S Rb Rb S S Dy Dy S S Rb Rb S S Dy Dy S S Rb Rb S S Dy Dy S S Rb Rb S S Dy Dy S S Rb Rb S S Dy Dy S S Rb H Ti H H Ti H H Ti H H Ti H H Ti H H Ti H H Ti H H Ti H H Ti H H Ti H H Ti H H Ti H H Ti H H Ti H H Ti H H Ti H H Ti H H Ti H H Ti H H Ti H H Ti H H Ti H H Ti H H Ti H H Ti H H Ti H H Ti H H Ti H", "substrate_atoms": 48, "positions_from_the_learned_potential_A": [[-2.05, -3.51, 6.75], [-4.04, -4.66, 8.82], [-2.03, -1.17, 8.8], [0.01, -2.33, 10.26], [-4.06, -2.34, 10.3], [-2.01, -3.49, 11.77], [2.0, -3.51, 11.77], [-2.02, -1.17, 14.08], [-4.04, -4.67, 14.08], [-4.04, -2.33, 16.41], [-0.0, -2.33, 16.41], [-0.0, -0.0, 17.88], [-2.02, -3.5, 17.88], [-2.02, -1.17, 19.35], [-4.04, -4.67, 19.35], [-0.0, -2.33, 21.68], [-4.04, -2.33, 21.68], [-2.03, -3.51, 23.94], [-4.03, -7.0, 23.94], [-4.06, -4.69, 25.49], [-2.0, -1.17, 25.44], [-0.0, -2.34, 26.89], [-4.03, -2.34, 26.91], [-1.99, -3.5, 29.02], [-4.07, -0.02, 6.75], [-6.06, -1.16, 8.82], [-0.01, -4.67, 8.8], [2.03, -5.83, 10.26], [-2.04, -5.84, 10.3], [0.01, -6.99, 11.77], [-0.02, -0.01, 11.77], [-0.0, -4.67, 14.08], [-6.06, -1.17, 14.08], [-2.02, -5.83, 16.41], [2.02, -5.83, 16.41], [2.02, -3.5, 17.88], [-4.04, -0.0, 17.88], [0.0, -4.67, 19.35], [-6.06, -1.17, 19.35], [2.02, -5.83, 21.68], [-2.02, -5.83, 21.68], [-4.05, -0.01, 23.94], [-6.05, -3.5, 23.94], [-6.08, -1.19, 25.48], [0.02, -4.67, 25.44], [2.02, -5.84, 26.89], [-2.01, -5.83, 26.91], [-4.03, -0.02, 29.01], [-0.22, -6.29, 41.25], [-1.96, -5.96, 40.46], [1.5, -6.62, 39.83], [-1.99, -5.94, 38.61], [1.47, -6.61, 37.92], [-0.27, -6.27, 37.26], [1.44, -6.59, 36.01], [-0.29, -6.25, 35.35], [-2.02, -5.92, 34.65], [-0.3, -6.24, 33.43], [-3.76, -0.91, 32.83], [1.41, -6.58, 31.96], [-2.53, -4.29, 41.25], [-4.27, -3.96, 40.46], [-0.81, -4.62, 39.83], [-4.3, -3.94, 38.61], [-0.84, -4.61, 37.92], [-2.58, -4.27, 37.26], [-0.86, -4.59, 36.01], [-2.6, -4.26, 35.35], [-4.33, -3.93, 34.65], [-2.61, -4.24, 33.43], [-2.04, -5.91, 32.8], [-0.88, -4.56, 31.96], [-4.84, -2.29, 41.25], [-6.58, -1.96, 40.46], [-3.12, -2.62, 39.83], [-6.61, -1.94, 38.61], [-3.15, -2.61, 37.92], [-4.89, -2.27, 37.26], [-3.18, -2.59, 36.01], [-4.91, -2.26, 35.35], [-6.64, -1.92, 34.64], [-4.92, -2.24, 33.43], [-4.35, -3.91, 32.8], [-3.17, -2.57, 31.97], [0.35, -3.29, 41.25], [-1.38, -2.96, 40.46], [2.08, -3.62, 39.83], [-1.41, -2.94, 38.61], [2.04, -3.61, 37.92], [0.31, -3.27, 37.26], [2.02, -3.6, 36.01], [0.29, -3.25, 35.35], [-1.44, -2.92, 34.67], [0.29, -3.24, 33.43], [0.85, -4.9, 32.8], [2.01, -3.57, 31.99], [-1.96, -1.29, 41.25], [-3.69, -0.96, 40.46], [-0.23, -1.62, 39.83], [-3.72, -0.94, 38.61], [-0.27, -1.61, 37.92], [-2.0, -1.27, 37.26], [-0.28, -1.59, 36.01], [-2.02, -1.26, 35.35], [-3.76, -0.92, 34.67], [-2.02, -1.24, 33.43], [-1.45, -2.9, 32.82], [-0.31, -1.59, 31.98], [-7.15, -0.29, 41.25], [3.24, -6.96, 40.46], [-5.42, -0.62, 39.83], [3.21, -6.94, 38.61], [-5.46, -0.61, 37.92], [-7.2, -0.27, 37.26], [-5.48, -0.59, 36.01], [-7.22, -0.26, 35.34], [3.17, -6.92, 34.63], [-7.23, -0.24, 33.42], [-6.65, -1.9, 32.79], [-5.47, -0.57, 31.97], [2.66, -5.29, 41.25], [0.93, -4.96, 40.46], [-3.69, -5.62, 39.83], [0.9, -4.94, 38.61], [-3.73, -5.61, 37.92], [2.62, -5.27, 37.26], [-3.75, -5.6, 36.01], [2.6, -5.26, 35.35], [0.86, -4.92, 34.65], [2.58, -5.24, 33.42], [3.16, -6.9, 32.78], [-3.75, -5.56, 31.97]], "relaxed_positions_A": [[-2.05, -3.51, 6.75], [-4.04, -4.66, 8.82], [-2.03, -1.17, 8.8], [0.01, -2.33, 10.26], [-4.06, -2.34, 10.3], [-2.01, -3.49, 11.77], [2.0, -3.51, 11.77], [-2.02, -1.17, 14.08], [-4.04, -4.67, 14.08], [-4.04, -2.33, 16.41], [0.0, -2.33, 16.41], [0.0, 0.0, 17.88], [-2.02, -3.5, 17.88], [-2.02, -1.17, 19.35], [-4.04, -4.67, 19.35], [0.0, -2.33, 21.68], [-4.04, -2.33, 21.68], [-2.03, -3.51, 24.0], [-4.03, -6.99, 24.01], [-4.06, -4.68, 25.52], [-2.01, -1.16, 25.48], [-0.01, -2.34, 26.93], [-4.03, -2.33, 26.95], [-2.0, -3.48, 29.07], [-4.07, -0.02, 6.75], [-6.06, -1.16, 8.82], [-0.01, -4.67, 8.8], [2.03, -5.83, 10.26], [-2.04, -5.84, 10.3], [0.01, -6.99, 11.77], [-0.02, -0.01, 11.77], [0.0, -4.67, 14.08], [-6.06, -1.17, 14.08], [-2.02, -5.83, 16.41], [2.02, -5.83, 16.41], [2.02, -3.5, 17.88], [-4.04, 0.0, 17.88], [0.0, -4.67, 19.35], [-6.06, -1.17, 19.35], [2.02, -5.83, 21.68], [-2.02, -5.83, 21.68], [-4.05, -0.01, 24.0], [-6.05, -3.49, 24.01], [-6.08, -1.18, 25.52], [0.02, -4.66, 25.48], [2.01, -5.84, 26.93], [-2.01, -5.83, 26.95], [-4.04, -0.0, 29.08], [-0.19, -6.29, 41.33], [-1.93, -5.95, 40.54], [1.54, -6.62, 39.91], [-1.96, -5.94, 38.69], [1.5, -6.6, 38.0], [-0.24, -6.27, 37.34], [1.45, -6.58, 36.07], [-0.3, -6.25, 35.39], [-2.03, -5.91, 34.67], [-0.32, -6.24, 33.43], [-3.78, -0.9, 32.79], [1.4, -6.57, 31.89], [-2.5, -4.29, 41.33], [-4.23, -3.95, 40.54], [-0.77, -4.62, 39.91], [-4.27, -3.94, 38.69], [-0.81, -4.6, 38.0], [-2.55, -4.27, 37.34], [-0.86, -4.58, 36.07], [-2.61, -4.25, 35.39], [-4.34, -3.92, 34.67], [-2.62, -4.24, 33.43], [-2.05, -5.9, 32.77], [-0.9, -4.56, 31.88], [-4.81, -2.29, 41.33], [-6.54, -1.95, 40.54], [-3.08, -2.62, 39.91], [-6.57, -1.94, 38.69], [-3.12, -2.6, 38.0], [-4.86, -2.27, 37.34], [-3.17, -2.59, 36.07], [-4.92, -2.25, 35.39], [-6.65, -1.92, 34.66], [-4.93, -2.24, 33.42], [-4.36, -3.91, 32.76], [-3.2, -2.56, 31.89], [0.38, -3.29, 41.33], [-1.35, -2.95, 40.54], [2.11, -3.62, 39.91], [-1.38, -2.94, 38.69], [2.08, -3.6, 38.0], [0.34, -3.27, 37.34], [2.03, -3.59, 36.07], [0.28, -3.25, 35.39], [-1.45, -2.91, 34.68], [0.27, -3.24, 33.42], [0.83, -4.9, 32.77], [1.99, -3.57, 31.9], [-1.92, -1.29, 41.33], [-3.66, -0.95, 40.54], [-0.2, -1.62, 39.91], [-3.69, -0.94, 38.69], [-0.23, -1.6, 38.0], [-1.97, -1.27, 37.34], [-0.28, -1.59, 36.07], [-2.03, -1.25, 35.39], [-3.76, -0.91, 34.68], [-2.04, -1.24, 33.43], [-1.47, -2.9, 32.79], [-0.33, -1.58, 31.89], [-7.12, -0.29, 41.33], [3.27, -6.95, 40.54], [-5.39, -0.62, 39.91], [3.24, -6.94, 38.69], [-5.43, -0.6, 38.0], [-7.17, -0.27, 37.34], [-5.48, -0.59, 36.07], [-7.22, -0.25, 35.39], [3.17, -6.92, 34.66], [-7.24, -0.24, 33.41], [-6.67, -1.91, 32.76], [-5.5, -0.56, 31.89], [2.69, -5.29, 41.33], [0.96, -4.95, 40.54], [-3.66, -5.62, 39.91], [0.93, -4.94, 38.69], [-3.7, -5.6, 38.0], [2.65, -5.27, 37.34], [-3.75, -5.59, 36.07], [2.59, -5.25, 35.39], [0.86, -4.91, 34.67], [2.57, -5.24, 33.42], [3.15, -6.91, 32.76], [-3.78, -5.56, 31.89]], "largest_force_eV_per_A": 0.019}, "notes_on_the_results": {"warnings": ["Alone, the slab of RbDyS₂ has states deep in its gap, as a face that isn't fully reconstructed does. Its bare levels, the dipole and the work may therefore be far from a real surface's, and so may the line-up where the crystals hardly bond.", "The Fermi level has reached r²SCAN's own valence band, whose carriers hold it back, so the barriers are less sure. The edges are read just behind the relaxed atoms."]}, "run_times": ["structure search with the learned potential PET-MAD and D3 (132 atoms): 244 s on 16 vCPUs (AMD EPYC).", "r²SCAN+rVV10 potentials and edges of a bulk crystal in our DFT code (4 atoms): 4 s on 16 vCPUs (AMD EPYC).", "HSE06 band edges of a bulk crystal in our DFT code (4 atoms): 16 s on 16 vCPUs (AMD EPYC).", "r²SCAN+rVV10 relaxation of a slab in our DFT code, 3 runs (48 to 132 atoms): 27 to 252 s each on 16 vCPUs (AMD EPYC, Intel Xeon).", "r²SCAN+rVV10 single point of a slab in our DFT code, 3 runs (48 to 132 atoms): 52 to 304 s each on 16 vCPUs (AMD EPYC)."]}